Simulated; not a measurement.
{"property": "nucleation of a metal on a surface: a small cluster", "metal": "Rh", "atoms": 2, "substrate": "bare InP(110)", "series": ["Rh clusters on bare InP(110), by the number of atoms", "Clusters of 2 atoms on bare InP(110), by the metal", "Clusters of 2 Rh atoms, by the substrate"], "slab": "The slab was cut from the bulk crystal, with 5 atomic layers and a bare, relaxed back. The lowest 2 are held. Its cell has 60 atoms.", "method": "Plane-wave PAW DFT, with a dipole correction, a 2×2 k-mesh shifted off Γ and 0.03 eV of Gaussian smearing, from which the energies are extrapolated to none. r²SCAN+rVV10 (cutoff 450 eV) chose the structures. PBEsol (420 eV) and rev-vdW-DF2 (420 eV) relaxed those again wherever they give a value, with no wider search. All are on r²SCAN+rVV10's lattice. HSE06+D3(BJ) (420 eV) gives single points on r²SCAN+rVV10's structures. In the DFT code each final energy had a search for lower electronic states with collinear spins, which doesn't try every magnetic order. There is no spin–orbit, zero-point or thermal term, and no vibrations were calculated. The free atom is in each method's lowest state, which needn't be the real atom's.", "search": "The learned potentials PET-MAD-S v1.6.0 and PET-OMat-S v1.0.0 (with D3) and a third one relaxed 486 random, grown and altered starts, some of them as deep as the lone adatom, and any that split or came within 4.3 Å of its periodic image was dropped. r²SCAN+rVV10 at 450 eV on a 1×1 k-mesh shifted off Γ began to relax 16 of their low structures, and went on with 5, of which 1 had the full settings. A potential also chose some of the relaxations' steps, but every structure here ends on DFT's own forces (at most 0.06 eV/Å, or 0.08 in the other relaxed methods). The lone adatom was relaxed from a structure that another search had found.", "definitions": "On the learned potentials most of this metal's clusters break bonds of this surface, so flat and heaped ones aren't compared. The energies are of the lowest structure that was met by relaxing clusters onto the surface, and include any reaction, so the binding against free atoms is only a lower bound. A positive binding is a gain.", "known_errors": "This method missed our own marks against measurements. In r²SCAN+rVV10, dimers' binding on metals had a median error of 47% (0.09 eV; always guessing the measured median gives 34%), too strong in 6 of 14, with the right sign in 10 of 11 changes over 0.1 eV. Lone atoms' binding, nearly all on metals, had a median error of 26% (0.53 eV; always guessing the measured median gives 15%), too strong in 21 of 26, with the right sign in 48 of 62 changes over 0.1 eV. Whether the flat cluster of six is the lower gave the observed wetting in 50 of 59 pairs, and wrongly said 'wets' in 9 and 'does not wet' in 0, while guessing that metals alone are wetted gets 50. No nitride, silica or passivated face was among these. A search of twice the effort from another seed, on 5 random pairs of this sort, ended over 0.1 eV lower for 3 of 10 structures and as much higher for 1 (by at most 0.6 eV, or 4% of that one's binding against free atoms).", "doubts": ["Some of these results are doubtful; see the notes after them."], "energies_eV": {"binding per atom, against lone adatoms": {"r²SCAN+rVV10": 0.62, "PBEsol": 0.62, "rev-vdW-DF2": 0.46, "HSE06+D3(BJ)": 0.76}, "energy per atom over the bulk metal": {"r²SCAN+rVV10": 0.35, "PBEsol": 0.19, "rev-vdW-DF2": 0.18}, "binding per atom, against free atoms": {"r²SCAN+rVV10": 5.43, "PBEsol": 6.49, "rev-vdW-DF2": 5.93, "HSE06+D3(BJ)": 4.94}}, "agreement_on_the_sign": {"binding per atom, against lone adatoms": "all 4 methods agree"}, "structures_in_r²SCAN+rVV10": {"surface_cell_ang": [[12.49, 0.0], [0.0, 11.77]], "lowest": {"shape": "a line", "distances_between_neighbours_ang": [2.74], "each_atom's_nearest_in_the_slab_ang": ["P 2.22, P 2.24, P 2.29", "P 2.31, P 2.36, P 2.38, In 2.58"], "heights_over_the_clean_slab's_highest_atom_but_H_ang": [-0.59, -1.31], "slab_bonds_parted": {"In–P": 2}, "largest_move_of_a_slab_atom_but_H_ang": 2.86, "bader_charge_e": -0.61, "atoms'_Hirshfeld_moments_muB": [0.0, 0.0], "moment_of_the_cell_muB": 0.0, "highest_filled_and_lowest_empty_level_on_the_mesh_from_the_vacuum_eV": [-5.04, -3.87], "binding_within_the_cluster_lifted_off_and_frozen_eV": 1.78, "binding_of_that_frozen_cluster_to_the_slab_eV": 9.08, "distance_to_its_periodic_image_ang": 10.1, "atoms_from_its_middle_ang": ["Rh 1.23 0.50 0.36", "Rh -1.23 -0.50 -0.36"], "nearest_slab_atoms_ang": ["P -0.73 1.45 0.77", "P 0.89 -1.00 -1.27", "P 3.00 1.79 1.01", "P -3.18 -1.30 -1.45", "In -3.45 0.54 0.43", "In -1.11 -2.97 -1.32", "In 0.17 -1.44 2.08"]}}, "states_in_HSE06+D3(BJ)": {"lowest": {"moment_of_the_cell_muB": 0.0, "highest_filled_and_lowest_empty_level_on_the_mesh_from_the_vacuum_eV": [-5.22, -3.6]}, "clean slab": {"band_edges_from_the_vacuum_on_a_2x2_mesh_through_Gamma_eV": [-5.6, -3.9]}}, "lone_adatom": {"binding_against_the_free_atom_eV": {"r²SCAN+rVV10": 4.81, "PBEsol": 5.86, "rev-vdW-DF2": 5.47, "HSE06+D3(BJ)": 4.18}, "in_r²SCAN+rVV10": {"each_atom's_nearest_in_the_slab_ang": ["P 2.24, P 2.26, P 2.26"], "heights_over_the_clean_slab's_highest_atom_but_H_ang": [-0.55], "slab_bonds_parted": {"In–P": 3}, "largest_move_of_a_slab_atom_but_H_ang": 3.01, "bader_charge_e": -0.23, "atoms'_Hirshfeld_moments_muB": [0.4], "moment_of_the_cell_muB": 1.0, "highest_filled_and_lowest_empty_level_on_the_mesh_from_the_vacuum_eV": [-4.76, -4.26]}}, "free_atom's_unpaired_electrons": {"r²SCAN+rVV10": 3.0, "PBEsol": 3.0, "rev-vdW-DF2": 3.0, "HSE06+D3(BJ)": 3.0}, "bulk_metal_cohesive_energy_eV": {"r²SCAN+rVV10": 5.79, "PBEsol": 6.68, "rev-vdW-DF2": 6.11}, "clean_slab_in_r²SCAN+rVV10": {"band_edges_from_the_vacuum_on_a_2x2_mesh_through_Gamma_eV": [-5.41, -4.07]}, "notes_on_the_results": {"doubts": ["An atom of the lowest cluster lies 1.3 Å below the slab's highest atom but H, and so in the surface or a hollow of it.", "On the learned potentials, bonds of the slab parted under 87% of the clusters of four that were let down on it. Such structures are many, so a lower one may well have been missed, for the lone adatom too.", "The program questioned the state or energy of the lone adatom in HSE06+D3(BJ) (dispersion_reference_change)."]}, "run_times": ["relaxations with a learned potential, and not DFT, 3 runs (61 to 62 atoms): 3 to 17 s each on one shared H100.", "search for a cluster's structures on the learned potential PET-MAD-S v1.6.0, 2 runs (61 to 62 atoms): 337 to 442 s each on 8 vCPUs (AMD EPYC).", "search for a cluster's structures on the learned potential PET-OMat-S v1.0.0, 2 runs (61 to 62 atoms): 249 to 460 s each on 8 vCPUs (AMD EPYC).", "r²SCAN+rVV10 points of a first look at a cluster, in the DFT code, 9 runs (61 to 62 atoms): 102 to 217 s each on 8 vCPUs (AMD EPYC, Intel Xeon).", "r²SCAN+rVV10 points of a first look at a cluster (first steps chosen on PET-MAD-S v1.6.0, corrected to them), in the DFT code, 4 runs (61 to 62 atoms): 118 to 175 s each on 8 vCPUs (AMD EPYC).", "r²SCAN+rVV10 points of a first look at a cluster (first steps chosen on PET-OMat-S v1.0.0, corrected to them), in the DFT code, 3 runs (61 to 62 atoms): 115 to 142 s each on 8 vCPUs (AMD EPYC).", "r²SCAN+rVV10 points that relax a cluster (first steps chosen on PET-OMat-S v1.0.0, corrected to them), in the DFT code, 2 runs (61 to 62 atoms): 52 to 186 s each on 8 vCPUs (Intel Xeon).", "r²SCAN+rVV10 points that relax a cluster, with the search for lower states (first steps chosen on PET-OMat-S v1.0.0, corrected to them), in the DFT code, 2 runs (61 to 62 atoms): 211 to 389 s each on 16 vCPUs (AMD EPYC).", "search for a cluster's structures at the lone adatom's depth, on the learned potential PET-MAD-S v1.6.0, 2 runs (62 atoms): 135 to 176 s each on 16 vCPUs (AMD EPYC, Intel Xeon).", "search for a cluster's structures at the lone adatom's depth, on the learned potential PET-OMat-S v1.0.0, 2 runs (62 atoms): 79 to 89 s each on 16 vCPUs (Intel Xeon).", "r²SCAN+rVV10 points of a first look at a cluster (first steps chosen on PET-MAD-S v1.6.0, corrected to them), in the DFT code, 4 runs (62 atoms): 23 to 34 s each on one H100.", "r²SCAN+rVV10 points of a first look at a cluster (first steps chosen on PET-OMat-S v1.0.0, corrected to them), in the DFT code, 4 runs (62 atoms): 17 to 27 s each on one H100.", "r²SCAN+rVV10 points that relax a cluster (first steps chosen on PET-MAD-S v1.6.0, corrected to them), in the DFT code, 2 runs (62 atoms): 26 to 28 s each on one H100.", "r²SCAN+rVV10 points that relax a cluster (first steps chosen on PET-OMat-S v1.0.0, corrected to them), in the DFT code, 2 runs (62 atoms): 25 to 32 s each on one H100.", "PBEsol points that relax a cluster, with the search for lower states (first steps chosen on PET-OMat-S v1.0.0, corrected to them), in the DFT code, 2 runs (61 to 62 atoms): 86 to 104 s each on 16 vCPUs (AMD EPYC).", "rev-vdW-DF2 points that relax a cluster, with the search for lower states (first steps chosen on PET-OMat-S v1.0.0, corrected to them), in the DFT code, 2 runs (61 to 62 atoms): 86 to 127 s each on 16 vCPUs (AMD EPYC).", "HSE06+D3(BJ) single point of a cluster on its slab, with the search for lower states, in the DFT code, 2 runs (61 to 62 atoms): 32 to 33 s each on one H200.", "r²SCAN+rVV10 single points of a cluster lifted off its slab, with the search for lower states, in the DFT code (2 atoms): 1,190 s on 8 vCPUs (Intel Xeon).", "r²SCAN+rVV10 relaxation of a clean slab (60 atoms): 79 s on 16 vCPUs (AMD EPYC).", "test of whether clusters break a slab's bonds, on the learned potential PET-MAD-S v1.6.0 (64 atoms): 246 s on 4 vCPUs (AMD EPYC).", "test of whether clusters break a slab's bonds, on the learned potential PET-OMat-S v1.0.0 (64 atoms): 172 s on 4 vCPUs (AMD EPYC).", "drawing of a cluster's random starts, 5 runs (61 to 63 atoms): 2 to 3 s each on 4 vCPUs (AMD EPYC).", "r²SCAN+rVV10 points that relax a cluster (first steps chosen on PET-MAD-S v1.6.0, corrected to them), in the DFT code (61 atoms): 315 s on 8 vCPUs (Intel Xeon).", "r²SCAN+rVV10 points that relax a cluster, in the DFT code (61 atoms): 34 s on 8 vCPUs (AMD EPYC).", "r²SCAN+rVV10 points that relax a cluster, with the search for lower states, in the DFT code (61 atoms): 191 s on 16 vCPUs (AMD EPYC).", "PBEsol relaxation of a clean slab, 2 runs (60 atoms): 11 to 75 s each on 16 vCPUs (AMD EPYC).", "rev-vdW-DF2 relaxation of a clean slab, 2 runs (60 atoms): 16 to 112 s each on 16 vCPUs (AMD EPYC).", "r²SCAN+rVV10 points that relax a cluster, with the search for lower states, in the DFT code (61 atoms): 31 s on one H100.", "PBEsol points that relax a cluster, with the search for lower states, in the DFT code (61 atoms): 20 s on one H100.", "rev-vdW-DF2 points that relax a cluster, with the search for lower states, in the DFT code (61 atoms): 21 s on one H100.", "HSE06+D3(BJ) single point of a cluster on its slab, with the search for lower states, in the DFT code (61 atoms): 34 s on one H100.", "r²SCAN+rVV10 single point of a clean slab, with the search for lower states, in the DFT code (60 atoms): 84 s on 16 vCPUs (AMD EPYC).", "r²SCAN+rVV10 states of a free atom in the DFT code (1 atoms): 35 s on 8 vCPUs (AMD EPYC).", "r²SCAN+rVV10 relaxation of a bulk metal in the DFT code (1 atoms): 9 s on 8 vCPUs (AMD EPYC).", "r²SCAN+rVV10 single point of a clean slab, for its band edges, in the DFT code (60 atoms): 10 s on one H200.", "PBEsol single point of a clean slab, with the search for lower states, in the DFT code (60 atoms): 40 s on 16 vCPUs (AMD EPYC).", "PBEsol states of a free atom in the DFT code (1 atoms): 15 s on 8 vCPUs (AMD EPYC).", "PBEsol relaxation of a bulk metal in the DFT code (1 atoms): 8 s on 8 vCPUs (AMD EPYC).", "rev-vdW-DF2 single point of a clean slab, with the search for lower states, in the DFT code (60 atoms): 50 s on 16 vCPUs (AMD EPYC).", "rev-vdW-DF2 states of a free atom in the DFT code (1 atoms): 26 s on 8 vCPUs (AMD EPYC).", "rev-vdW-DF2 relaxation of a bulk metal in the DFT code (1 atoms): 8 s on 8 vCPUs (AMD EPYC).", "HSE06+D3(BJ) single point of a clean slab, with the search for lower states, in the DFT code (60 atoms): 35 s on one H200.", "HSE06+D3(BJ) states of a free atom in the DFT code (1 atoms): 34 s on 8 vCPUs (AMD EPYC).", "HSE06+D3(BJ) single point of a clean slab, for its band edges, in the DFT code (60 atoms): 12 s on one H200."]}